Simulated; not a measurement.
{"formula": "Sr2GeTe4", "space_group": "Ama2", "property": "band gap", "method": {"name": "HSE06, without phonons or spin–orbit coupling, but for the values that name the coupling", "program": "dft", "known_error": "In our tests on 150 semiconductors to which it gave 1 to 4 eV, HSE06 missed the measured gap by 0.3 eV on average, and was up to about 1 eV too narrow in ionic ones."}, "notes": ["The change that spin–orbit coupling makes to the gap is from HSE06 made self-consistent with it.", "In our tests on 16 gaps under 4 eV, HSE06 with the coupling was 0.2 eV narrower than measured on average, and it can be 1 eV narrower in an ionic crystal.", "Coordinates of k are in the reciprocal axes of the conventional cell."], "caution": "The crystal's structure or ground state is in some doubt; see the notes after the results.", "values": {"band_gap_eV": 1.18, "gap_type": "direct", "valence_top_at": "zone-boundary point k = (0, 1, 0)", "conduction_bottom_at": "zone-boundary point k = (0, 1, 0)", "least_direct_gap_eV": 1.18, "band_gap_with_spin_orbit_eV": 1.0, "gap_type_with_spin_orbit": "indirect", "least_direct_gap_with_spin_orbit_eV": 1.15}, "structure": {"cell": {"a": 11.079, "b": 11.222, "c": 7.955}, "sites": [["Sr", "4a", 0, 0, 0], ["Sr", "4b", 0.25, 0.2017, 0.4401], ["Ge", "4b", 0.25, 0.278, 0.9647], ["Te", "4b", 0.25, 0.0746, 0.8054], ["Te", "4b", 0.25, 0.4381, 0.729], ["Te", "8c", 0.0548, 0.287, 0.1448]], "relaxed_in": "r²SCAN+rVV10", "starting_structure": "a guess, made by putting other elements into another crystal's structure, and relaxing or resizing it with learned potentials"}, "ground_state": {"method": "r²SCAN+rVV10", "program": "dft", "energy_above_hull_meV_per_atom": 34, "band_gap_eV": 0.78, "band_gap_with_spin_orbit_eV": 0.64, "magnetic_order": "none"}, "notes_on_the_results": {"notes": ["The remaining notes are on the crystal's structure and ground state.", "Learned potentials relaxed some other structures of this formula and put them higher, and DFT didn't calculate them, so one may still be lower."]}, "run_times": {"this_property": ["HSE06 single point (14 atoms, 32 k-points): 26 s on 32 vCPUs (AMD EPYC).", "HSE06 single point (14 atoms, 16 k-points): 24 s on 16 vCPUs (AMD EPYC).", "HSE06+SOC single point (14 atoms, 16 k-points): 2.6 min on 32 vCPUs (Intel Xeon).", "Together these used 1.7 vCPU-hours."]}}